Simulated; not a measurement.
{"material": "P4₂/mnm MgF₂(110) on C2/m Lu₂Si₂O₇(010)", "family": "junctions of semiconductors and insulators", "design": {"substrate": "Lu2Si2O7", "film": "MgF2", "fit": 1}, "method": "One abrupt interface between two stoichiometric slabs in vacuum, at 0 K, with the film strained to the substrate. Indices are on the axes of each space group's standard setting. Each crystal was relaxed beforehand in r²SCAN+rVV10 in VASP. The learned potential PET-MAD ranked its faces and endings, and with D3 chose the arrangement, and but for magnetic metals and some other magnets set the film's thinning and inner displacements and each slab's far face, which DFT holds as they are. r²SCAN+rVV10 in our DFT code (PAW, 480 eV, dipole correction) relaxed up to 6 Å on each side of the interface, and the same atoms of each slab alone, for up to three pairs of endings. The values are those of the pair with the highest work of separation less the cost of its two cuts, which is the potential's less what the bare slabs gain in DFT. Band edges are those of the unstrained bulk crystals in HSE06, plus any spin–orbit shift from r²SCAN in VASP, lined up by the atoms' potentials in each slab's middle, and followed to the interface along any field there.", "check_against_measurements": {"summary": "The valence offsets were compared with published measurements on 103 pairs, whatever face was measured, and the conduction offsets on 40, many of them derived from measured gaps. They were 0.91 and 0.93 eV off (root mean square). Half of the valence offsets were within 0.38 eV, but 19 missed by over 1 eV, and the worst by 3.9 eV. Sorted afterwards, those with a face that is said to be made neutral by a partly filled plane, or with a warning of a field, did no better than predicting no change, and those with a gap of over 6 eV were about 1.2 eV off. The work and the dipole are unchecked. About a fifth of the library was added after this comparison: most of its magnets, ordered alloys and semimetals, every crystal of over 24 atoms, and those with Pr, Nd or a noble gas.", "properties": {"valence offset": {"bar": "missed, with a mean error in a change of 0.92 eV, against a bar of 0.35 and 1.76 for predicting no change", "least_change_taken_as_resolved": "0.95 eV"}, "conduction offset": {"bar": "missed, with a mean error in a change of 0.70 eV, against a bar of 0.35 and 1.42 for predicting no change", "least_change_taken_as_resolved": "0.95 eV"}}}, "known_limit": "Where our DFT code holds a lanthanide's 4f shell in the core, it uses pslibrary's PAW files with an added f projector. That projector was set by agreement with VASP, so a repeat in VASP isn't wholly independent.", "warnings": ["The 4f electrons of Lu are held in the core, as for a trivalent atom, by pslibrary's PAW files with an added f projector that was set by agreement with VASP.", "Nothing tests how far the two crystals would react in time, or whether this interface could be grown. Other faces, endings or oxygen contents can give very different values."], "caution": "Some of these results are doubtful; see the notes after them.", "substrate": {"formula": "Lu2Si2O7", "space_group": "C2/m", "lattice_lengths_A": [6.701, 8.735, 4.699], "face": "(010)", "cells_in_the_ending": 1, "outer_planes_before_relaxing": "Lu, O₂ at 0.3 Å, Si₂O₃ at 1.7 Å", "on_the_relaxed_bare_face": "each element's outermost atom lies at a depth of 0.0 Å for Lu, 0.0 Å for O and 1.4 Å for Si", "hse06_gap_eV": 6.72, "r2scan_rvv10_gap_without_spin_orbit_coupling_eV": 5.47, "spin_orbit_coupling_included": true, "bare_ionisation_energy_eV": 6.61, "bare_electron_affinity_eV": -0.12}, "film": {"formula": "MgF2", "space_group": "P4_2/mnm", "lattice_lengths_A": [4.586, 4.586, 3.027], "face": "(110)", "cells_in_the_ending": 1, "outer_planes_before_relaxing": "F, Mg₂F₂ at 1.3 Å, F at 2.6 Å", "on_the_relaxed_bare_face": "each element's outermost atom lies at a depth of 0.0 Å for F and 1.1 Å for Mg", "note": "The lattice lengths are the unstrained crystal's, and the bare levels the strained film's.", "hse06_gap_eV": 9.63, "r2scan_rvv10_gap_without_spin_orbit_coupling_eV": 8.14, "spin_orbit_coupling_included": false, "bare_ionisation_energy_eV": 11.13, "bare_electron_affinity_eV": 1.5}, "fit": "3 cells of MgF₂(110) on 2 of Lu₂Si₂O₇(010), with [1-1-1] along [101], in 61.6 Å² and 218 atoms; the film is strained by +4.0% and +0.5% in the plane and −0.9% along its normal", "values": {"valence_offset_eV": -3.36, "conduction_offset_eV": -0.46, "work_of_separation_J_per_m2": 1.13, "shortest_distance_across_A": 1.99, "interface_dipole_eV": 1.16, "alignment": "staggered (type II), with the lower conduction edge in MgF₂ and the higher valence edge in Lu₂Si₂O₇"}, "standard_errors": {}, "definitions": {"valence_offset_eV": "The film's valence edge less the substrate's.", "conduction_offset_eV": "The film's conduction edge less the substrate's.", "work_of_separation_J_per_m2": "The energy to part the interface into two relaxed slabs, with the film still strained.", "shortest_distance_across_A": "The shortest distance between an atom of the substrate and one of the film.", "interface_dipole_eV": "How far joining raises the film's levels against the substrate's, from where a common vacuum level puts them."}, "search": ["the learned potential PET-MAD, with D3's dispersion, relaxed 32 placings, and has a work of separation of 1.13 J/m² for this one", "Lu₂Si₂O₇ ends, before relaxing and in one cell of its face, in Lu, O₂ at 0.3 Å, Si₂O₃ at 1.7 Å", "MgF₂ ends, before relaxing and in one cell of its face, in F, Mg₂F₂ at 1.3 Å, F at 2.6 Å"], "other_endings": [], "bonding": "shortest distance across 1.99 Å (Mg–O, the film's atom first); contacts within 1.17 times their covalent radii and 0.7 Å of both atoms' shortest: Mg–O 4.9 per nm² at 1.99–2.07 Å, F–Lu 8.1 per nm² at 2.09–2.44 Å", "structure": {"cell_A": [[3.291, 6.552, 0.0], [-6.108, 6.552, 0.0], [0.0, 0.0, 53.76]], "symbols": "Lu O O Si Si O O O O O Lu Lu O O Si Si O O O O O Lu Lu O O Si Si O O O O O Lu Lu O O Si Si O O O O O Lu Lu O O Si Si O O O O O Lu Lu O O Si Si O O O O O Lu Lu O O Si Si O O O O O Lu Lu O O Si Si O O O O O Lu Lu O O Si Si O O O O O Lu Lu O O Si Si O O O O O Lu F Mg Mg F F F F Mg Mg F F F F Mg Mg F F F F Mg Mg F F F F Mg Mg F F F F Mg Mg F F F F Mg Mg F F F F Mg Mg F F F F Mg Mg F F F F Mg Mg F F F F Mg Mg F F F F Mg Mg F F F F Mg Mg F F F F Mg Mg F F F F Mg Mg F F F F Mg Mg F F F F Mg Mg F F F F Mg Mg F F F", "substrate_atoms": 110, "positions_from_the_learned_potential_A": [[-2.12, 9.82, 6.61], [0.82, 1.76, 6.61], [-3.63, 11.34, 6.61], [1.69, 5.12, 7.97], [-4.5, 7.98, 7.97], [-3.76, 6.55, 8.0], [0.42, 4.08, 8.13], [-3.23, 9.02, 8.14], [-3.5, 11.57, 9.34], [0.69, 1.53, 9.34], [-2.11, 9.83, 9.82], [3.29, 6.55, 10.73], [-0.0, 4.84, 11.15], [-2.82, 8.26, 11.15], [-3.73, 8.38, 12.48], [0.92, 4.73, 12.48], [1.65, 3.28, 12.48], [-4.94, 7.29, 12.48], [2.13, 5.81, 12.48], [-2.81, 8.27, 13.82], [-0.01, 4.83, 13.82], [-0.0, 0.0, 14.16], [-0.7, 3.28, 15.16], [0.69, 1.55, 15.51], [-3.51, 11.55, 15.51], [1.67, 5.1, 16.85], [-4.49, 8.0, 16.85], [-3.76, 6.55, 16.85], [0.46, 4.02, 16.85], [-3.28, 9.09, 16.85], [-3.51, 11.55, 18.19], [0.69, 1.55, 18.19], [-0.7, 3.28, 18.53], [-0.0, 0.0, 19.53], [-0.01, 4.83, 19.88], [-2.81, 8.27, 19.88], [-3.73, 8.38, 21.22], [0.92, 4.73, 21.22], [1.65, 3.28, 21.22], [-4.94, 7.29, 21.22], [2.13, 5.81, 21.22], [-2.82, 8.26, 22.55], [-0.01, 4.82, 22.55], [3.27, 6.55, 22.98], [-0.76, 3.29, 23.95], [0.56, 1.54, 24.42], [-3.48, 11.48, 24.3], [1.72, 5.07, 25.66], [-4.56, 8.0, 25.71], [-3.93, 6.51, 25.66], [0.4, 4.09, 25.61], [-3.28, 8.98, 25.46], [-3.59, 11.36, 27.03], [0.87, 1.76, 27.17], [-0.71, 3.36, 27.3], [-0.71, 3.27, 6.61], [-0.59, 8.32, 6.61], [-2.22, 4.79, 6.61], [-3.01, 5.12, 7.97], [0.2, 7.98, 7.97], [0.94, 6.55, 8.0], [-0.99, 10.63, 8.13], [-1.82, 2.46, 8.14], [-2.09, 5.02, 9.34], [-0.72, 8.08, 9.34], [-0.7, 3.28, 9.82], [-1.41, 6.55, 10.73], [-1.41, 11.39, 11.15], [-1.41, 1.71, 11.15], [0.96, 8.38, 12.48], [-3.78, 4.73, 12.48], [-3.05, 3.28, 12.48], [-0.24, 7.29, 12.48], [-2.57, 5.81, 12.48], [-1.4, 1.72, 13.82], [-1.42, 11.38, 13.82], [-1.41, 6.55, 14.16], [-2.11, 9.83, 15.16], [-0.71, 8.11, 15.51], [-2.1, 5.0, 15.51], [-3.03, 5.1, 16.85], [0.21, 8.0, 16.85], [0.94, 6.55, 16.85], [-0.95, 10.57, 16.85], [-1.87, 2.53, 16.85], [-2.1, 5.0, 18.19], [-0.71, 8.11, 18.19], [-2.11, 9.83, 18.53], [-1.41, 6.55, 19.53], [-1.42, 11.38, 19.88], [-1.4, 1.72, 19.88], [0.96, 8.38, 21.22], [-3.78, 4.73, 21.22], [0.24, 9.83, 21.22], [-0.24, 7.29, 21.22], [-2.57, 5.81, 21.22], [-1.4, 1.73, 22.55], [-1.4, 11.4, 22.55], [-1.39, 6.55, 22.93], [-2.07, 9.81, 23.86], [-0.62, 8.11, 24.23], [-2.11, 5.06, 24.33], [-3.04, 5.16, 25.67], [0.25, 7.94, 25.61], [1.09, 6.57, 25.49], [-0.88, 10.54, 25.57], [-1.88, 2.54, 25.7], [-2.15, 5.12, 27.02], [-0.71, 7.95, 26.9], [-2.14, 9.76, 27.08], [-4.64, 8.29, 47.15], [1.55, 5.01, 45.79], [-0.1, 1.74, 46.04], [-0.04, 3.79, 45.99], [0.0, 6.24, 45.99], [-4.64, 8.28, 44.64], [1.55, 5.02, 43.88], [-4.64, 8.29, 42.68], [-0.02, 5.02, 42.61], [0.04, 7.0, 42.65], [-0.08, 3.03, 42.65], [1.55, 5.01, 41.38], [-4.64, 8.29, 40.68], [1.54, 5.01, 39.43], [-0.1, 1.74, 39.43], [-0.04, 3.73, 39.43], [-0.0, 6.3, 39.42], [-4.64, 8.29, 38.17], [1.55, 5.01, 37.47], [-4.64, 8.29, 36.21], [-0.02, 5.01, 36.21], [0.04, 7.01, 36.21], [-0.08, 3.02, 36.21], [1.55, 5.01, 34.95], [-4.64, 8.29, 34.26], [1.59, 5.12, 33.05], [-0.05, 1.7, 32.98], [0.07, 3.74, 32.65], [-0.03, 6.28, 33.01], [-4.68, 8.18, 31.62], [1.57, 5.38, 31.09], [-4.56, 7.92, 29.14], [0.22, 4.15, 30.43], [-0.21, 7.16, 29.64], [-0.22, 2.49, 29.53], [-4.13, 9.93, 29.69], [1.62, 8.29, 47.15], [-1.59, 5.01, 45.79], [0.06, 8.29, 46.04], [-3.17, 3.79, 45.99], [-3.13, 6.24, 45.99], [1.62, 8.28, 44.64], [-1.59, 5.02, 43.88], [1.62, 8.29, 42.68], [-3.15, 5.02, 42.61], [-3.09, 7.0, 42.65], [0.08, 9.58, 42.65], [-1.59, 5.01, 41.38], [1.62, 8.29, 40.68], [-1.59, 5.01, 39.43], [0.06, 8.29, 39.43], [-3.17, 3.73, 39.43], [-3.13, 6.3, 39.42], [1.62, 8.29, 38.17], [-1.59, 5.01, 37.47], [1.62, 8.29, 36.21], [-3.15, 5.01, 36.21], [-3.1, 7.01, 36.21], [0.08, 9.57, 36.21], [-1.59, 5.01, 34.95], [1.62, 8.29, 34.26], [-1.62, 5.05, 33.0], [0.0, 8.29, 32.99], [-3.13, 3.73, 33.03], [-3.14, 6.28, 32.94], [1.62, 8.25, 31.72], [-1.61, 4.67, 31.02], [1.49, 7.83, 29.85], [-3.24, 4.46, 29.94], [-3.26, 6.28, 29.45], [-2.46, 2.98, 28.96], [-0.19, 4.93, 28.7], [-1.51, 8.29, 47.15], [-1.43, 11.57, 45.79], [-3.08, 8.29, 46.04], [-3.01, 10.34, 45.99], [-2.97, 12.79, 45.99], [-1.51, 8.28, 44.64], [-1.43, 11.57, 43.88], [-1.51, 8.29, 42.68], [-3.0, 11.57, 42.61], [-0.12, 0.44, 42.65], [-3.05, 9.58, 42.65], [-1.43, 11.57, 41.38], [-1.51, 8.29, 40.68], [-1.43, 11.57, 39.43], [-3.08, 8.29, 39.43], [-3.02, 10.28, 39.43], [3.13, 6.3, 39.42], [-1.51, 8.29, 38.17], [-1.43, 11.57, 37.47], [-1.51, 8.29, 36.21], [-3.0, 11.57, 36.21], [-0.12, 0.46, 36.21], [-3.06, 9.57, 36.21], [-1.43, 11.57, 34.95], [-1.51, 8.29, 34.26], [-1.43, 11.53, 33.05], [-3.07, 8.29, 32.87], [-3.1, 10.3, 32.98], [-2.93, 12.85, 33.04], [-1.49, 8.42, 31.76], [-1.48, 11.37, 31.15], [-1.48, 6.66, 28.23], [-2.99, 11.43, 29.89], [3.11, 6.71, 29.44], [-2.74, 8.25, 28.43], [-1.52, 10.8, 28.82]], "relaxed_positions_A": [[-2.12, 9.82, 6.61], [0.82, 1.76, 6.61], [-3.63, 11.34, 6.61], [1.69, 5.12, 7.97], [-4.5, 7.98, 7.97], [-3.76, 6.55, 8.0], [0.42, 4.08, 8.13], [-3.23, 9.02, 8.14], [-3.5, 11.57, 9.34], [0.69, 1.53, 9.34], [-2.11, 9.83, 9.82], [3.29, 6.55, 10.73], [-0.0, 4.84, 11.15], [-2.82, 8.26, 11.15], [-3.73, 8.38, 12.48], [0.92, 4.73, 12.48], [1.65, 3.28, 12.48], [-4.94, 7.29, 12.48], [2.13, 5.81, 12.48], [-2.81, 8.27, 13.82], [-0.01, 4.83, 13.82], [0.0, 0.0, 14.16], [-0.7, 3.28, 15.16], [0.69, 1.55, 15.51], [-3.51, 11.55, 15.51], [1.67, 5.1, 16.85], [-4.49, 8.0, 16.85], [-3.76, 6.55, 16.85], [0.46, 4.02, 16.85], [-3.28, 9.09, 16.85], [-3.51, 11.55, 18.19], [0.69, 1.55, 18.19], [-0.7, 3.28, 18.53], [0.0, 0.0, 19.53], [-0.01, 4.83, 19.88], [-2.81, 8.27, 19.88], [-3.73, 8.38, 21.22], [0.92, 4.73, 21.22], [1.65, 3.28, 21.22], [-4.94, 7.29, 21.22], [2.13, 5.81, 21.22], [-2.8, 8.26, 22.54], [-0.01, 4.82, 22.55], [3.27, 6.55, 22.93], [-0.73, 3.3, 23.92], [0.57, 1.55, 24.36], [-3.45, 11.49, 24.28], [1.74, 5.07, 25.65], [-4.55, 8.0, 25.65], [-3.91, 6.52, 25.64], [0.42, 4.1, 25.58], [-3.27, 8.98, 25.43], [-3.56, 11.33, 27.01], [0.84, 1.76, 27.1], [-0.71, 3.38, 27.23], [-0.71, 3.27, 6.61], [-0.59, 8.32, 6.61], [-2.22, 4.79, 6.61], [-3.01, 5.12, 7.97], [0.2, 7.98, 7.97], [0.94, 6.55, 8.0], [-0.99, 10.63, 8.13], [-1.82, 2.46, 8.14], [-2.09, 5.02, 9.34], [-0.72, 8.08, 9.34], [-0.7, 3.28, 9.82], [-1.41, 6.55, 10.73], [-1.41, 11.39, 11.15], [-1.41, 1.71, 11.15], [0.96, 8.38, 12.48], [-3.78, 4.73, 12.48], [-3.05, 3.28, 12.48], [-0.24, 7.29, 12.48], [-2.57, 5.81, 12.48], [-1.4, 1.72, 13.82], [-1.42, 11.38, 13.82], [-1.41, 6.55, 14.16], [-2.11, 9.83, 15.16], [-0.71, 8.11, 15.51], [-2.1, 5.0, 15.51], [-3.03, 5.1, 16.85], [0.21, 8.0, 16.85], [0.94, 6.55, 16.85], [-0.95, 10.57, 16.85], [-1.87, 2.53, 16.85], [-2.1, 5.0, 18.19], [-0.71, 8.11, 18.19], [-2.11, 9.83, 18.53], [-1.41, 6.55, 19.53], [-1.42, 11.38, 19.88], [-1.4, 1.72, 19.88], [0.96, 8.38, 21.22], [-3.78, 4.73, 21.22], [0.24, 9.83, 21.22], [-0.24, 7.29, 21.22], [-2.57, 5.81, 21.22], [-1.39, 1.73, 22.55], [-1.42, 11.4, 22.54], [-1.4, 6.55, 22.9], [-2.06, 9.81, 23.83], [-0.63, 8.1, 24.21], [-2.09, 5.06, 24.3], [-3.04, 5.16, 25.63], [0.27, 7.95, 25.57], [1.12, 6.57, 25.52], [-0.88, 10.54, 25.53], [-1.86, 2.55, 25.66], [-2.14, 5.1, 26.99], [-0.68, 7.98, 26.87], [-2.11, 9.73, 27.02], [-4.66, 8.29, 47.11], [1.53, 5.01, 45.75], [-0.12, 1.74, 45.99], [-0.06, 3.79, 45.94], [-0.02, 6.24, 45.95], [-4.66, 8.28, 44.6], [1.52, 5.02, 43.84], [-4.66, 8.29, 42.64], [-0.04, 5.01, 42.56], [0.02, 6.99, 42.6], [-0.1, 3.03, 42.6], [1.52, 5.01, 41.33], [-4.66, 8.29, 40.64], [1.52, 5.01, 39.38], [-0.12, 1.74, 39.38], [-0.06, 3.73, 39.38], [-0.02, 6.3, 39.38], [-4.66, 8.29, 38.12], [1.52, 5.01, 37.43], [-4.66, 8.29, 36.17], [-0.04, 5.01, 36.17], [0.02, 7.0, 36.17], [-0.1, 3.02, 36.17], [1.52, 5.01, 34.91], [-4.66, 8.29, 34.21], [1.57, 5.11, 32.99], [-0.08, 1.7, 32.93], [0.03, 3.74, 32.63], [-0.05, 6.28, 32.97], [-4.72, 8.19, 31.61], [1.56, 5.34, 31.04], [-4.58, 7.9, 29.0], [0.21, 4.12, 30.35], [-0.22, 7.14, 29.59], [-0.23, 2.48, 29.43], [-4.14, 9.88, 29.66], [1.6, 8.29, 47.11], [-1.61, 5.01, 45.75], [0.04, 8.29, 45.99], [-3.19, 3.79, 45.94], [-3.15, 6.24, 45.95], [1.6, 8.28, 44.6], [-1.61, 5.02, 43.84], [1.6, 8.29, 42.64], [-3.18, 5.01, 42.56], [-3.12, 6.99, 42.6], [0.06, 9.58, 42.6], [-1.61, 5.01, 41.33], [1.6, 8.29, 40.64], [-1.61, 5.01, 39.38], [0.04, 8.29, 39.38], [-3.2, 3.73, 39.38], [-3.16, 6.3, 39.38], [1.6, 8.29, 38.12], [-1.61, 5.01, 37.43], [1.6, 8.29, 36.17], [-3.18, 5.01, 36.17], [-3.12, 7.0, 36.17], [0.06, 9.57, 36.17], [-1.61, 5.01, 34.91], [1.6, 8.29, 34.21], [-1.63, 5.04, 32.93], [-0.02, 8.28, 32.93], [-3.15, 3.72, 32.98], [-3.16, 6.27, 32.89], [1.6, 8.25, 31.66], [-1.63, 4.66, 30.96], [1.49, 7.85, 29.77], [-3.26, 4.47, 29.86], [-3.32, 6.28, 29.4], [-2.46, 2.99, 28.9], [-0.18, 4.91, 28.63], [-1.53, 8.29, 47.11], [-1.45, 11.56, 45.75], [-3.1, 8.29, 45.99], [-3.03, 10.34, 45.94], [-3.0, 12.79, 45.95], [-1.53, 8.28, 44.6], [-1.45, 11.57, 43.84], [-1.53, 8.29, 42.64], [-3.02, 11.56, 42.56], [-0.14, 0.44, 42.6], [-3.07, 9.58, 42.6], [-1.45, 11.56, 41.33], [-1.53, 8.29, 40.64], [-1.45, 11.56, 39.38], [-3.1, 8.29, 39.38], [-3.04, 10.28, 39.38], [3.11, 6.3, 39.38], [-1.53, 8.29, 38.12], [-1.45, 11.56, 37.43], [-1.53, 8.29, 36.17], [-3.02, 11.56, 36.17], [-0.14, 0.45, 36.17], [-3.08, 9.57, 36.17], [-1.45, 11.56, 34.91], [-1.53, 8.29, 34.21], [-1.45, 11.52, 32.98], [-3.1, 8.29, 32.81], [-3.12, 10.29, 32.96], [-2.96, 12.85, 33.01], [-1.52, 8.41, 31.71], [-1.52, 11.35, 31.08], [-1.46, 6.66, 28.15], [-3.03, 11.41, 29.76], [3.1, 6.7, 29.4], [-2.75, 8.23, 28.33], [-1.53, 10.75, 28.76]], "largest_force_eV_per_A": 0.031}, "notes_on_the_results": {"warnings": ["The joined cell has rearranged, moving an atom of Mg in MgF₂ by 2.3 Å, and another search could end elsewhere."]}, "run_times": ["structure search with the learned potential PET-MAD and D3 (218 atoms): 1,120 s on 16 vCPUs (AMD EPYC).", "r²SCAN+rVV10 potentials and edges of a bulk crystal in our DFT code (11 atoms): 4 s on 16 vCPUs (AMD EPYC).", "HSE06 band edges of a bulk crystal in our DFT code (11 atoms): 17 s on 16 vCPUs (AMD EPYC).", "r²SCAN+rVV10 potentials and edges of a bulk crystal in our DFT code (6 atoms): 3 s on 16 vCPUs (AMD EPYC).", "HSE06 band edges of a bulk crystal in our DFT code (6 atoms): 5 s on 16 vCPUs (Intel Xeon).", "r²SCAN+rVV10 relaxation of a slab in our DFT code, 2 runs (110 to 218 atoms): 139 to 1,146 s each on 16 vCPUs (AMD EPYC).", "r²SCAN+rVV10 single point of a slab in our DFT code, 2 runs (110 to 218 atoms): 470 to 2,082 s each on 16 vCPUs (Intel Xeon).", "r²SCAN+rVV10 relaxation of a slab in our DFT code (108 atoms): 56 s on 16 vCPUs (AMD EPYC).", "r²SCAN+rVV10 single point of a slab in our DFT code (108 atoms): 61 s on 16 vCPUs (AMD EPYC)."]}